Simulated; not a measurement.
{"material": "Fdd2 Ag₂O₃(110) on Pnma SrV₂O₆(101)", "family": "junctions of semiconductors and insulators", "design": {"substrate": "SrV2O6", "film": "Ag2O3", "fit": 1}, "method": "One abrupt interface between two stoichiometric slabs in vacuum, at 0 K, with the film strained to the substrate. Indices are on the axes of each space group's standard setting. Each crystal was relaxed beforehand in r²SCAN+rVV10 in VASP. The learned potential PET-MAD ranked its faces and endings, and with D3 chose the arrangement, and but for magnetic metals and some other magnets set the film's thinning and inner displacements and each slab's far face, which DFT holds as they are. r²SCAN+rVV10 in our DFT code (PAW, 480 eV, dipole correction) relaxed up to 6 Å on each side of the interface, and the same atoms of each slab alone, for up to three pairs of endings. The values are those of the pair with the highest work of separation less the cost of its two cuts, which is the potential's less what the bare slabs gain in DFT. Band edges are those of the unstrained bulk crystals in HSE06, plus any spin–orbit shift from r²SCAN in VASP, lined up by the atoms' potentials in each slab's middle, and followed to the interface along any field there.", "check_against_measurements": {"summary": "The valence offsets were compared with published measurements on 103 pairs, whatever face was measured, and the conduction offsets on 40, many of them derived from measured gaps. They were 0.91 and 0.93 eV off (root mean square). Half of the valence offsets were within 0.38 eV, but 19 missed by over 1 eV, and the worst by 3.9 eV. Sorted afterwards, those with a face that is said to be made neutral by a partly filled plane, or with a warning of a field, did no better than predicting no change, and those with a gap of over 6 eV were about 1.2 eV off. The work and the dipole are unchecked. About a fifth of the library was added after this comparison: most of its magnets, ordered alloys and semimetals, every crystal of over 24 atoms, and those with Pr, Nd or a noble gas.", "properties": {"valence offset": {"bar": "missed, with a mean error in a change of 0.92 eV, against a bar of 0.35 and 1.76 for predicting no change", "least_change_taken_as_resolved": "0.95 eV"}, "conduction offset": {"bar": "missed, with a mean error in a change of 0.70 eV, against a bar of 0.35 and 1.42 for predicting no change", "least_change_taken_as_resolved": "0.95 eV"}}}, "known_limit": "Our DFT code often warns that a k-mesh, which is shifted off Γ, lacks the crystal's symmetry. For 107 bulk crystals with that warning, the HSE06 gaps were within 0.1 eV of VASP's. Its effect on the slabs is untested.", "warnings": ["Only those faces of SrV₂O₆ that have small cells were tried, so it may have one of lower energy.", "Nothing tests how far the two crystals would react in time, or whether this interface could be grown. Other faces, endings or oxygen contents can give very different values."], "caution": "Some of these results are doubtful; see the notes after them.", "substrate": {"formula": "SrV2O6", "space_group": "Pnma", "lattice_lengths_A": [9.663, 3.646, 12.536], "face": "(101)", "cells_in_the_ending": 1, "outer_planes_before_relaxing": "SrO, O at 0.7 Å, O at 1.0 Å, V at 1.4 Å (the cut goes through a plane of Sr₂O₂, and leaves it partly filled, with SrO)", "on_the_relaxed_bare_face": "each element's outermost atom lies at a depth of 0.0 Å for O, 0.7 Å for Sr and 1.1 Å for V", "hse06_gap_eV": 4.21, "r2scan_rvv10_gap_without_spin_orbit_coupling_eV": 2.97, "spin_orbit_coupling_included": true, "bare_ionisation_energy_eV": 7.74, "bare_electron_affinity_eV": 3.53}, "film": {"formula": "Ag2O3", "space_group": "Fdd2", "lattice_lengths_A": [10.478, 12.9, 3.621], "face": "(110)", "cells_in_the_ending": 1, "outer_planes_before_relaxing": "O, Ag at 0.7 Å, AgO₂ at 1.4 Å, AgO₂ at 2.7 Å (the cut goes through a plane of O₂, and leaves it partly filled, with O)", "on_the_relaxed_bare_face": "each element's outermost atom lies at a depth of 0.0 Å for O and 0.9 Å for Ag", "note": "The lattice lengths are the unstrained crystal's, and the bare levels the strained film's.", "hse06_gap_eV": 1.7, "r2scan_rvv10_gap_without_spin_orbit_coupling_eV": 0.71, "spin_orbit_coupling_included": true, "bare_ionisation_energy_eV": 8.14, "bare_electron_affinity_eV": 6.44}, "fit": "2 cells of Ag₂O₃(110) on 1 of SrV₂O₆(101), with [001] along [010], in 57.7 Å² and 228 atoms; the film is strained by +0.7% and −4.8% in the plane and +2.0% along its normal", "values": {"valence_offset_eV": 0.54, "conduction_offset_eV": -1.97, "work_of_separation_J_per_m2": 0.93, "shortest_distance_across_A": 2.23, "interface_dipole_eV": 0.95, "alignment": "straddling (type I), with the lower conduction edge in Ag₂O₃ and the higher valence edge in Ag₂O₃"}, "standard_errors": {}, "definitions": {"valence_offset_eV": "The film's valence edge less the substrate's.", "conduction_offset_eV": "The film's conduction edge less the substrate's.", "work_of_separation_J_per_m2": "The energy to part the interface into two relaxed slabs, with the film still strained.", "shortest_distance_across_A": "The shortest distance between an atom of the substrate and one of the film.", "interface_dipole_eV": "How far joining raises the film's levels against the substrate's, from where a common vacuum level puts them."}, "search": ["the learned potential PET-MAD, with D3's dispersion, relaxed 32 placings, and has a work of separation of 1.02 J/m² for this one", "SrV₂O₆ ends, before relaxing and in one cell of its face, in SrO, O at 0.7 Å, O at 1.0 Å, V at 1.4 Å (the cut goes through a plane of Sr₂O₂, and leaves it partly filled, with SrO)", "Ag₂O₃ ends, before relaxing and in one cell of its face, in O, Ag at 0.7 Å, AgO₂ at 1.4 Å, AgO₂ at 2.7 Å (the cut goes through a plane of O₂, and leaves it partly filled, with O)"], "other_endings": [], "bonding": "shortest distance across 2.23 Å (Ag–O, the film's atom first); contacts within 1.17 times their covalent radii and 0.7 Å of both atoms' shortest: Ag–O 3.5 per nm² at 2.23–2.35 Å, O–Sr 5.2 per nm² at 2.38–2.57 Å", "structure": {"cell_A": [[3.646, 0.0, 0.0], [0.0, 15.828, 0.0], [0.0, 0.0, 61.44]], "symbols": "Sr O O O V O O O Sr O V V O V O O O O O O O O V O V V O Sr O O O V O O Sr O O Sr O O V O O O Sr O V V O V O O O O O O O O V O V V O Sr O O O V O O Sr O O Sr O O V O O O Sr O V V O V O O O O O O O O V O V V O Sr O O O V O O O Sr O Ag O Ag O O Ag O Ag O O Ag O Ag O O Ag O Ag O O Ag O Ag O O Ag O Ag O O Ag O Ag O O Ag O Ag O O Ag O Ag O O Ag O Ag O O Ag O Ag O O Ag O Ag O O Ag O Ag O O Ag O Ag O O Ag O Ag O O Ag O Ag O O Ag O Ag O O Ag O Ag O O Ag O Ag O O Ag O Ag O O Ag O Ag O O Ag O Ag O O Ag O Ag O O Ag O Ag O", "substrate_atoms": 108, "positions_from_the_learned_potential_A": [[2.73, 3.74, 7.25], [2.74, 6.3, 6.52], [2.73, 9.0, 6.97], [2.73, 1.39, 7.22], [2.73, 7.49, 7.65], [0.91, 4.74, 8.25], [2.74, 14.71, 8.18], [0.91, 7.49, 8.25], [0.91, 10.28, 8.37], [2.73, 12.02, 8.34], [2.73, 1.05, 8.84], [2.73, 13.46, 9.21], [0.91, 0.64, 9.24], [0.92, 5.83, 9.5], [2.73, 6.33, 9.43], [2.73, 9.0, 9.73], [2.74, 2.61, 9.45], [0.91, 13.57, 9.78], [2.73, 15.83, 10.7], [0.91, 4.86, 10.84], [0.92, 10.92, 10.78], [0.91, 7.53, 11.11], [2.73, 8.15, 11.15], [2.74, 12.9, 11.21], [0.91, 0.15, 11.21], [0.91, 12.4, 11.41], [0.91, 1.62, 11.97], [2.73, 3.46, 12.12], [2.73, 6.34, 12.22], [0.91, 14.77, 12.37], [2.73, 9.21, 12.39], [0.91, 6.28, 12.78], [0.91, 12.19, 13.09], [0.91, 4.71, 13.43], [2.73, 13.78, 13.97], [0.91, 7.3, 14.03], [2.73, 0.47, 14.07], [0.91, 9.82, 14.13], [2.73, 3.05, 14.67], [2.73, 11.41, 15.01], [2.73, 1.49, 15.33], [0.91, 14.38, 15.71], [2.73, 8.83, 15.74], [0.91, 1.43, 15.89], [0.91, 4.31, 15.99], [2.73, 6.15, 16.13], [2.73, 11.17, 16.69], [2.73, 7.61, 16.89], [0.91, 10.65, 16.9], [0.91, 15.49, 16.94], [2.73, 0.24, 16.95], [2.73, 3.01, 17.36], [2.73, 12.65, 17.36], [0.91, 7.77, 17.45], [2.73, 9.92, 18.31], [0.91, 5.05, 18.4], [0.91, 14.68, 18.4], [0.91, 1.63, 18.81], [2.73, 2.21, 18.82], [2.73, 7.05, 18.86], [0.91, 10.08, 18.87], [0.91, 6.52, 19.07], [0.91, 11.55, 19.63], [2.73, 13.39, 19.77], [2.73, 0.44, 19.87], [0.91, 8.87, 20.02], [2.73, 3.31, 20.05], [0.91, 0.38, 20.43], [0.91, 6.29, 20.75], [0.91, 14.64, 21.09], [2.73, 7.88, 21.63], [0.91, 1.4, 21.69], [2.73, 10.4, 21.73], [0.91, 3.92, 21.79], [2.73, 12.98, 22.33], [2.73, 5.51, 22.67], [2.73, 11.42, 22.98], [0.91, 8.49, 23.37], [2.73, 2.93, 23.39], [0.91, 11.36, 23.54], [0.91, 14.24, 23.64], [2.74, 0.23, 23.85], [2.73, 5.3, 24.35], [2.74, 1.72, 24.57], [0.91, 4.79, 24.54], [0.91, 9.54, 24.63], [2.73, 10.15, 24.63], [2.73, 12.86, 24.88], [2.73, 6.77, 25.01], [0.92, 1.9, 25.08], [2.73, 4.12, 25.97], [0.91, 15.17, 26.38], [0.91, 8.67, 26.04], [0.89, 11.34, 26.27], [2.71, 11.88, 26.23], [2.75, 1.3, 26.55], [0.91, 4.24, 26.53], [0.96, 0.9, 26.94], [0.9, 5.67, 27.38], [2.73, 7.37, 27.51], [2.73, 10.2, 27.47], [0.91, 3.02, 27.61], [2.67, 12.95, 27.45], [0.9, 10.23, 28.03], [0.98, 0.65, 28.62], [0.92, 8.74, 28.83], [0.93, 11.37, 29.16], [0.81, 13.97, 28.67], [1.43, 0.13, 54.92], [3.28, 0.3, 54.25], [3.04, 13.95, 53.65], [3.32, 11.96, 53.39], [0.35, 2.13, 53.44], [2.24, 0.39, 52.23], [1.72, 14.33, 52.2], [1.34, 12.36, 52.1], [0.77, 1.54, 51.54], [3.12, 10.77, 50.83], [0.45, 14.64, 50.72], [0.81, 12.02, 50.12], [1.3, 1.17, 49.56], [1.75, 15.07, 49.32], [2.26, 13.15, 49.26], [0.43, 11.46, 48.19], [3.58, 1.63, 48.13], [3.13, 15.53, 47.9], [2.62, 12.58, 47.35], [1.33, 13.88, 46.65], [2.34, 2.01, 46.65], [2.62, 15.18, 45.95], [3.13, 12.22, 45.4], [3.57, 2.39, 45.17], [0.43, 0.47, 45.11], [2.26, 14.61, 44.04], [1.75, 12.69, 43.98], [1.3, 10.77, 43.75], [0.8, 15.73, 43.2], [3.16, 1.2, 42.5], [0.51, 13.07, 42.5], [0.8, 2.49, 41.81], [1.3, 15.37, 41.25], [1.75, 13.45, 41.02], [2.26, 11.53, 40.96], [0.43, 1.92, 39.9], [3.58, 0.0, 39.83], [3.13, 13.91, 39.6], [2.62, 10.96, 39.05], [1.33, 12.26, 38.35], [2.34, 0.39, 38.36], [2.62, 13.55, 37.66], [3.13, 2.69, 37.11], [3.57, 0.77, 36.88], [0.43, 14.68, 36.82], [2.28, 12.97, 35.76], [1.72, 11.06, 35.7], [1.31, 1.22, 35.46], [0.83, 14.12, 34.92], [3.16, 15.4, 34.22], [0.49, 11.38, 34.18], [0.76, 0.92, 33.49], [1.44, 13.72, 33.05], [1.81, 11.78, 32.74], [2.2, 1.94, 32.52], [0.42, 0.28, 31.64], [0.01, 14.14, 31.69], [3.26, 12.23, 31.47], [2.3, 0.9, 30.49], [2.56, 14.57, 30.14], [1.43, 8.04, 54.92], [3.28, 8.22, 54.25], [3.04, 6.04, 53.65], [3.32, 4.04, 53.39], [0.35, 10.05, 53.44], [2.24, 8.31, 52.23], [1.72, 6.41, 52.2], [1.34, 4.45, 52.1], [0.77, 9.46, 51.54], [3.12, 2.86, 50.83], [0.45, 6.72, 50.72], [0.81, 4.11, 50.12], [1.3, 9.09, 49.56], [1.75, 7.16, 49.32], [2.26, 5.24, 49.26], [0.43, 3.55, 48.19], [3.58, 9.54, 48.13], [3.13, 7.62, 47.9], [2.62, 4.67, 47.35], [1.33, 5.96, 46.65], [2.34, 9.93, 46.65], [2.62, 7.26, 45.95], [3.13, 4.31, 45.4], [3.57, 10.3, 45.17], [0.43, 8.39, 45.11], [2.26, 6.69, 44.04], [1.75, 4.77, 43.98], [1.3, 2.85, 43.75], [0.8, 7.81, 43.2], [3.16, 9.11, 42.5], [0.51, 5.16, 42.5], [0.8, 10.41, 41.81], [1.3, 7.46, 41.25], [1.75, 5.53, 41.02], [2.26, 3.62, 40.96], [0.43, 9.84, 39.9], [3.58, 7.92, 39.83], [3.13, 6.0, 39.6], [2.62, 3.04, 39.05], [1.33, 4.34, 38.35], [2.34, 8.3, 38.36], [2.62, 5.64, 37.66], [3.13, 10.6, 37.11], [3.57, 8.68, 36.88], [0.43, 6.76, 36.82], [2.27, 5.06, 35.74], [1.72, 3.14, 35.7], [1.32, 9.13, 35.46], [0.8, 6.17, 34.89], [3.12, 7.47, 34.25], [0.51, 3.49, 34.18], [0.73, 8.79, 33.54], [1.38, 5.8, 32.95], [1.85, 3.86, 32.73], [2.17, 9.83, 32.53], [0.39, 8.12, 31.64], [0.04, 6.11, 31.47], [3.24, 4.22, 31.35], [2.25, 8.57, 30.88], [2.44, 6.76, 30.04]], "relaxed_positions_A": [[2.73, 3.74, 7.25], [2.74, 6.3, 6.52], [2.73, 9.0, 6.97], [2.73, 1.39, 7.22], [2.73, 7.49, 7.65], [0.91, 4.74, 8.25], [2.74, 14.71, 8.18], [0.91, 7.49, 8.25], [0.91, 10.28, 8.37], [2.73, 12.02, 8.34], [2.73, 1.05, 8.84], [2.73, 13.46, 9.21], [0.91, 0.64, 9.24], [0.92, 5.83, 9.5], [2.73, 6.33, 9.43], [2.73, 9.0, 9.73], [2.74, 2.61, 9.45], [0.91, 13.57, 9.78], [2.73, 15.83, 10.7], [0.91, 4.86, 10.84], [0.92, 10.92, 10.78], [0.91, 7.53, 11.11], [2.73, 8.15, 11.15], [2.74, 12.9, 11.21], [0.91, 0.15, 11.21], [0.91, 12.4, 11.41], [0.91, 1.62, 11.97], [2.73, 3.46, 12.12], [2.73, 6.34, 12.22], [0.91, 14.77, 12.37], [2.73, 9.21, 12.39], [0.91, 6.28, 12.78], [0.91, 12.19, 13.09], [0.91, 4.71, 13.43], [2.73, 13.78, 13.97], [0.91, 7.3, 14.03], [2.73, 0.47, 14.07], [0.91, 9.82, 14.13], [2.73, 3.05, 14.67], [2.73, 11.41, 15.01], [2.73, 1.49, 15.33], [0.91, 14.38, 15.71], [2.73, 8.83, 15.74], [0.91, 1.43, 15.89], [0.91, 4.31, 15.99], [2.73, 6.15, 16.13], [2.73, 11.17, 16.69], [2.73, 7.61, 16.89], [0.91, 10.65, 16.9], [0.91, 15.49, 16.94], [2.73, 0.24, 16.95], [2.73, 3.01, 17.36], [2.73, 12.65, 17.36], [0.91, 7.77, 17.45], [2.73, 9.92, 18.31], [0.91, 5.05, 18.4], [0.91, 14.68, 18.4], [0.91, 1.63, 18.81], [2.73, 2.21, 18.82], [2.73, 7.05, 18.86], [0.91, 10.08, 18.87], [0.91, 6.52, 19.07], [0.91, 11.55, 19.63], [2.73, 13.39, 19.77], [2.73, 0.44, 19.87], [0.91, 8.87, 20.02], [2.73, 3.31, 20.05], [0.91, 0.38, 20.43], [0.91, 6.29, 20.75], [0.91, 14.64, 21.09], [2.73, 7.88, 21.63], [0.91, 1.4, 21.69], [2.73, 10.4, 21.73], [0.91, 3.92, 21.79], [2.73, 12.98, 22.33], [2.73, 5.51, 22.67], [2.73, 11.42, 22.98], [0.91, 8.49, 23.37], [2.73, 2.93, 23.39], [0.91, 11.36, 23.54], [0.91, 14.24, 23.64], [2.75, 0.25, 23.89], [2.74, 5.33, 24.34], [2.75, 1.75, 24.59], [0.91, 4.81, 24.53], [0.91, 9.54, 24.63], [2.73, 10.16, 24.65], [2.73, 12.86, 24.88], [2.74, 6.81, 24.98], [0.93, 1.95, 25.13], [2.74, 4.12, 25.95], [0.92, 15.23, 26.39], [0.91, 8.69, 26.06], [0.9, 11.33, 26.28], [2.72, 11.87, 26.21], [2.76, 1.32, 26.6], [0.92, 4.25, 26.52], [0.97, 0.95, 26.99], [0.92, 5.7, 27.34], [2.75, 7.38, 27.45], [2.74, 10.19, 27.52], [0.92, 3.05, 27.61], [2.67, 12.94, 27.44], [0.91, 10.26, 28.06], [1.02, 0.67, 28.67], [0.93, 8.78, 28.92], [0.94, 11.43, 29.14], [0.82, 14.0, 28.56], [1.41, 0.09, 54.88], [3.25, 0.26, 54.21], [3.02, 13.91, 53.62], [3.3, 11.92, 53.35], [0.32, 2.09, 53.4], [2.22, 0.36, 52.2], [1.7, 14.29, 52.17], [1.31, 12.32, 52.06], [0.74, 1.51, 51.5], [3.1, 10.74, 50.79], [0.43, 14.6, 50.69], [0.79, 11.98, 50.08], [1.28, 1.14, 49.52], [1.73, 15.03, 49.28], [2.23, 13.11, 49.22], [0.41, 11.42, 48.15], [3.55, 1.59, 48.09], [3.1, 15.5, 47.86], [2.59, 12.54, 47.31], [1.31, 13.84, 46.61], [2.31, 1.97, 46.61], [2.6, 15.14, 45.92], [3.1, 12.18, 45.36], [3.55, 2.35, 45.13], [0.41, 0.43, 45.07], [2.23, 14.57, 44.01], [1.73, 12.65, 43.94], [1.28, 10.73, 43.71], [0.77, 15.69, 43.16], [3.13, 1.16, 42.46], [0.49, 13.03, 42.47], [0.78, 2.45, 41.77], [1.28, 15.33, 41.22], [1.73, 13.41, 40.99], [2.23, 11.49, 40.92], [0.41, 1.89, 39.86], [3.55, -0.04, 39.8], [3.1, 13.87, 39.57], [2.59, 10.92, 39.02], [1.31, 12.22, 38.32], [2.31, 0.35, 38.32], [2.6, 13.51, 37.62], [3.1, 2.65, 37.07], [3.55, 0.73, 36.84], [0.41, 14.64, 36.78], [2.23, 12.92, 35.72], [1.72, 11.0, 35.64], [1.28, 1.18, 35.41], [0.81, 14.08, 34.9], [3.16, 15.36, 34.18], [0.47, 11.32, 34.14], [0.77, 0.85, 33.46], [1.37, 13.67, 33.01], [1.76, 11.73, 32.69], [2.18, 1.93, 32.43], [0.42, 0.21, 31.6], [-0.03, 14.07, 31.64], [3.11, 12.21, 31.34], [2.34, 0.77, 30.61], [2.58, 14.62, 30.05], [1.41, 8.0, 54.88], [3.25, 8.18, 54.21], [3.02, 6.0, 53.62], [3.3, 4.0, 53.35], [0.32, 10.01, 53.4], [2.22, 8.27, 52.2], [1.7, 6.37, 52.17], [1.31, 4.41, 52.06], [0.74, 9.42, 51.5], [3.1, 2.82, 50.79], [0.43, 6.69, 50.69], [0.79, 4.07, 50.08], [1.28, 9.05, 49.52], [1.73, 7.12, 49.28], [2.23, 5.2, 49.22], [0.41, 3.51, 48.15], [3.55, 9.5, 48.09], [3.1, 7.58, 47.86], [2.59, 4.63, 47.31], [1.31, 5.93, 46.61], [2.31, 9.89, 46.61], [2.6, 7.22, 45.92], [3.1, 4.27, 45.36], [3.55, 10.26, 45.13], [0.41, 8.35, 45.07], [2.23, 6.65, 44.01], [1.73, 4.73, 43.94], [1.28, 2.81, 43.71], [0.77, 7.77, 43.16], [3.13, 9.07, 42.46], [0.49, 5.12, 42.47], [0.78, 10.37, 41.77], [1.28, 7.42, 41.22], [1.73, 5.5, 40.99], [2.23, 3.58, 40.92], [0.41, 9.8, 39.86], [3.55, 7.88, 39.8], [3.1, 5.96, 39.57], [2.59, 3.0, 39.02], [1.31, 4.3, 38.32], [2.31, 8.26, 38.32], [2.6, 5.6, 37.62], [3.1, 10.56, 37.07], [3.55, 8.64, 36.84], [0.41, 6.72, 36.78], [2.24, 5.02, 35.71], [1.74, 3.1, 35.63], [1.26, 9.08, 35.4], [0.78, 6.14, 34.86], [3.09, 7.42, 34.21], [0.51, 3.45, 34.13], [0.68, 8.73, 33.47], [1.29, 5.75, 32.9], [1.78, 3.83, 32.64], [2.09, 9.81, 32.42], [0.3, 8.07, 31.61], [-0.05, 6.08, 31.42], [3.1, 4.21, 31.23], [2.24, 8.57, 30.72], [2.44, 6.75, 29.93]], "largest_force_eV_per_A": 0.066}, "notes_on_the_results": {"warnings": ["SrV₂O₆'s bare levels, and so the dipole, are those of its partly filled plane, and may be far from a real surface's. So may the line-up, where the crystals hardly bond.", "Alone, the slab of Ag₂O₃ carries a field, by which its bare levels were moved 0.17 eV.", "Alone, the slab of Ag₂O₃ has states deep in its gap, as a face that isn't fully reconstructed does. Its bare levels, the dipole and the work may therefore be far from a real surface's, and so may the line-up where the crystals hardly bond.", "The joined cell has next to no gap in r²SCAN, so the offsets depend on how the states there are filled."]}, "run_times": ["structure search with the learned potential PET-MAD and D3 (228 atoms): 652 s on 16 vCPUs (AMD EPYC).", "r²SCAN+rVV10 potentials and edges of a bulk crystal in our DFT code, 2 runs (10 to 36 atoms): 10 to 26 s each on 16 vCPUs (Intel Xeon).", "HSE06 band edges of a bulk crystal in our DFT code (36 atoms): 17 s on 60 vCPUs (AMD EPYC).", "HSE06 band edges of a bulk crystal in our DFT code (10 atoms): 29 s on 16 vCPUs (Intel Xeon).", "r²SCAN+rVV10 relaxation of a slab in our DFT code, 3 runs (108 to 228 atoms): 121 to 3,714 s each on 16 vCPUs (AMD EPYC, Intel Xeon).", "r²SCAN+rVV10 single point of a slab in our DFT code, 3 runs (108 to 228 atoms): 82 to 553 s each on 16 vCPUs (AMD EPYC)."]}